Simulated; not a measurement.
{"material": "C2/c Ta₂O₅(100) on R-3m MgCN₂(01-12)", "family": "junctions of semiconductors and insulators", "design": {"substrate": "MgCN2", "film": "Ta2O5", "fit": 1}, "method": "One abrupt interface between two stoichiometric slabs in vacuum, at 0 K, with the film strained to the substrate. Indices are on the axes of each space group's standard setting. Each crystal was relaxed beforehand in r²SCAN+rVV10 in VASP. The learned potential PET-MAD ranked its faces and endings, and with D3 chose the arrangement, and but for magnetic metals and some other magnets set the film's thinning and inner displacements and each slab's far face, which DFT holds as they are. r²SCAN+rVV10 in our DFT code (PAW, 480 eV, dipole correction) relaxed up to 6 Å on each side of the interface, and the same atoms of each slab alone, for up to three pairs of endings. The values are those of the pair with the highest work of separation less the cost of its two cuts, which is the potential's less what the bare slabs gain in DFT. Band edges are those of the unstrained bulk crystals in HSE06, plus any spin–orbit shift from r²SCAN in VASP, lined up by the atoms' potentials in each slab's middle, and followed to the interface along any field there.", "check_against_measurements": {"summary": "The valence offsets were compared with published measurements on 103 pairs, whatever face was measured, and the conduction offsets on 40, many of them derived from measured gaps. They were 0.91 and 0.93 eV off (root mean square). Half of the valence offsets were within 0.38 eV, but 19 missed by over 1 eV, and the worst by 3.9 eV. Sorted afterwards, those with a face that is said to be made neutral by a partly filled plane, or with a warning of a field, did no better than predicting no change, and those with a gap of over 6 eV were about 1.2 eV off. The work and the dipole are unchecked. About a fifth of the library was added after this comparison: most of its magnets, ordered alloys and semimetals, every crystal of over 24 atoms, and those with Pr, Nd or a noble gas.", "properties": {"valence offset": {"bar": "missed, with a mean error in a change of 0.92 eV, against a bar of 0.35 and 1.76 for predicting no change", "least_change_taken_as_resolved": "0.95 eV"}, "conduction offset": {"bar": "missed, with a mean error in a change of 0.70 eV, against a bar of 0.35 and 1.42 for predicting no change", "least_change_taken_as_resolved": "0.95 eV"}}}, "known_limit": "Our DFT code often warns that a k-mesh, which is shifted off Γ, lacks the crystal's symmetry. For 107 bulk crystals with that warning, the HSE06 gaps were within 0.1 eV of VASP's. Its effect on the slabs is untested.", "warnings": ["This is the B form of Ta₂O₅, which is made under pressure, and not the form of usual films.", "Nothing tests how far the two crystals would react in time, or whether this interface could be grown. Other faces, endings or oxygen contents can give very different values."], "substrate": {"formula": "MgCN2", "space_group": "R-3m", "lattice_lengths_A": [3.243, 3.243, 14.116], "face": "(01-12)", "cells_in_the_ending": 1, "outer_planes_before_relaxing": "N, MgC at 0.5 Å, N at 0.9 Å, N at 2.6 Å", "on_the_relaxed_bare_face": "each element's outermost atom lies at a depth of 0.0 Å for N, 0.3 Å for C and 0.5 Å for Mg", "hse06_gap_eV": 5.03, "r2scan_rvv10_gap_without_spin_orbit_coupling_eV": 4.21, "spin_orbit_coupling_included": false, "bare_ionisation_energy_eV": 6.16, "bare_electron_affinity_eV": 1.14}, "film": {"formula": "Ta2O5", "space_group": "C2/c", "lattice_lengths_A": [12.798, 4.838, 5.511], "face": "(100)", "cells_in_the_ending": 1, "outer_planes_before_relaxing": "O₂, Ta₂ at 0.8 Å, O₂ at 1.2 Å, O₂ at 2.5 Å", "on_the_relaxed_bare_face": "each element's outermost atom lies at a depth of 0.0 Å for O and 0.7 Å for Ta", "note": "The lattice lengths are the unstrained crystal's, and the bare levels the strained film's.", "hse06_gap_eV": 4.69, "r2scan_rvv10_gap_without_spin_orbit_coupling_eV": 3.68, "spin_orbit_coupling_included": true, "bare_ionisation_energy_eV": 8.82, "bare_electron_affinity_eV": 4.13}, "fit": "3 cells of Ta₂O₅(100) on 5 of MgCN₂(01-12), with [010] along [01-1-1], in 82.1 Å² and 266 atoms; the film is strained by +4.7% and −1.9% in the plane and −0.7% along its normal", "values": {"valence_offset_eV": -2.14, "conduction_offset_eV": -2.48, "work_of_separation_J_per_m2": 1.01, "shortest_distance_across_A": 2.1, "interface_dipole_eV": 0.52, "alignment": "staggered (type II), with the lower conduction edge in Ta₂O₅ and the higher valence edge in MgCN₂"}, "standard_errors": {}, "definitions": {"valence_offset_eV": "The film's valence edge less the substrate's.", "conduction_offset_eV": "The film's conduction edge less the substrate's.", "work_of_separation_J_per_m2": "The energy to part the interface into two relaxed slabs, with the film still strained.", "shortest_distance_across_A": "The shortest distance between an atom of the substrate and one of the film.", "interface_dipole_eV": "How far joining raises the film's levels against the substrate's, from where a common vacuum level puts them."}, "search": ["the learned potential PET-MAD, with D3's dispersion, relaxed 32 placings, and has a work of separation of 0.94 J/m² for this one", "MgCN₂ ends, before relaxing and in one cell of its face, in N, MgC at 0.5 Å, N at 0.9 Å, N at 2.6 Å", "Ta₂O₅ ends, before relaxing and in one cell of its face, in O₂, Ta₂ at 0.8 Å, O₂ at 1.2 Å, O₂ at 2.5 Å"], "other_endings": [], "bonding": "shortest distance across 2.10 Å (O–Mg, the film's atom first); contacts within 1.17 times their covalent radii and 0.7 Å of both atoms' shortest: O–Mg 6.1 per nm² at 2.10–2.22 Å, Ta–N 3.7 per nm² at 2.22–2.31 Å", "structure": {"cell_A": [[0.0, 5.064, 0.0], [-16.214, 0.0, 0.0], [0.0, 0.0, 50.4]], "symbols": "N Mg C N N Mg C N N Mg C N N Mg C N N Mg C N N Mg C N N Mg C N N Mg C N N Mg C N N Mg C N N Mg C N N Mg C N N Mg C N N Mg C N N Mg C N N Mg C N N Mg C N N Mg C N N Mg C N N Mg C N N Mg C N N Mg C N N Mg C N N Mg C N N Mg C N N Mg C N N Mg C N N Mg C N N Mg C N N Mg C N N Mg C N N Mg C N N Mg C N N Mg C N N Mg C N O O Ta Ta O O O O O O Ta Ta O O O O Ta Ta O O O O O O Ta Ta O O O O Ta Ta O O O O O O Ta Ta O O O O Ta Ta O O O O O O Ta Ta O O O O Ta Ta O O O O O O Ta Ta O O O O Ta Ta O O O O O O Ta Ta O O O O Ta Ta O O O O O O Ta Ta O O O O Ta Ta O O O O O O Ta Ta O O O O Ta Ta O O O O O O Ta Ta O O", "substrate_atoms": 140, "positions_from_the_learned_potential_A": [[-11.35, 2.48, 7.42], [-9.73, 3.78, 7.86], [-11.35, 1.31, 7.75], [-11.35, 0.13, 8.12], [-9.73, 3.56, 9.99], [-11.35, 4.95, 10.36], [-12.97, 2.41, 10.41], [-12.97, 1.26, 10.82], [-11.35, 4.58, 12.54], [-12.97, 0.91, 12.99], [-11.35, 3.44, 12.99], [-11.35, 2.3, 13.45], [-9.73, 0.56, 15.15], [-11.35, 1.95, 15.6], [-9.73, 4.48, 15.6], [-12.97, 3.34, 16.05], [-11.35, 1.59, 17.76], [-12.97, 2.99, 18.21], [-11.35, 0.46, 18.21], [-11.35, 4.38, 18.66], [-9.73, 2.62, 20.38], [-11.37, 4.04, 20.81], [-13.0, 1.47, 20.77], [-13.04, 0.33, 21.19], [-11.44, 3.74, 22.92], [-13.01, 0.01, 23.41], [-11.46, 2.55, 23.2], [-11.48, 1.38, 23.47], [-8.11, 2.48, 7.42], [-6.49, 3.78, 7.86], [-8.11, 1.31, 7.75], [-8.11, 0.13, 8.12], [-6.49, 3.56, 9.99], [-8.11, 4.95, 10.36], [-9.73, 2.41, 10.41], [-9.73, 1.26, 10.82], [-8.11, 4.58, 12.54], [-9.73, 0.91, 12.99], [-8.11, 3.44, 12.99], [-8.11, 2.3, 13.45], [-6.49, 0.56, 15.15], [-8.11, 1.95, 15.6], [-6.49, 4.48, 15.6], [-9.73, 3.34, 16.05], [-8.11, 1.59, 17.76], [-9.73, 2.99, 18.21], [-8.11, 0.46, 18.21], [-8.11, 4.38, 18.66], [-6.48, 2.64, 20.43], [-8.11, 4.03, 20.9], [-9.71, 1.48, 20.82], [-9.69, 0.34, 21.25], [-8.13, 3.62, 23.09], [-9.92, 5.05, 23.43], [-8.27, 2.53, 23.6], [-8.38, 1.41, 24.11], [-4.87, 2.48, 7.42], [-3.24, 3.78, 7.86], [-4.86, 1.31, 7.75], [-4.86, 0.13, 8.12], [-3.24, 3.56, 9.99], [-4.87, 4.95, 10.36], [-6.49, 2.41, 10.41], [-6.49, 1.26, 10.82], [-4.86, 4.58, 12.54], [-6.49, 0.91, 12.99], [-4.86, 3.44, 12.99], [-4.86, 2.3, 13.45], [-3.24, 0.56, 15.15], [-4.86, 1.95, 15.6], [-3.24, 4.48, 15.6], [-6.49, 3.34, 16.05], [-4.86, 1.59, 17.76], [-6.49, 2.99, 18.21], [-4.86, 0.46, 18.21], [-4.86, 4.38, 18.66], [-3.25, 2.63, 20.37], [-4.87, 4.04, 20.88], [-6.49, 1.53, 20.95], [-6.49, 0.42, 21.47], [-4.83, 3.7, 23.06], [-6.45, 0.04, 23.7], [-4.63, 2.61, 23.55], [-4.45, 1.49, 24.02], [-1.62, 2.48, 7.42], [-0.0, 3.78, 7.86], [-1.62, 1.31, 7.75], [-1.62, 0.13, 8.12], [-0.0, 3.56, 9.99], [-1.62, 4.95, 10.36], [-3.24, 2.41, 10.41], [-3.24, 1.26, 10.82], [-1.62, 4.58, 12.54], [-3.24, 0.91, 12.99], [-1.62, 3.44, 12.99], [-1.62, 2.3, 13.45], [-0.0, 0.56, 15.15], [-1.62, 1.95, 15.6], [-0.0, 4.48, 15.6], [-3.24, 3.34, 16.05], [-1.62, 1.59, 17.76], [-3.24, 2.99, 18.21], [-1.62, 0.46, 18.21], [-1.62, 4.38, 18.66], [-0.0, 2.61, 20.34], [-1.6, 4.03, 20.8], [-3.25, 1.48, 20.8], [-3.26, 0.34, 21.21], [-1.54, 3.72, 22.91], [-3.06, 5.04, 23.38], [-1.52, 2.52, 23.2], [-1.5, 1.36, 23.48], [-14.59, 2.48, 7.42], [-12.97, 3.78, 7.86], [-14.59, 1.31, 7.75], [-14.59, 0.13, 8.12], [-12.97, 3.56, 9.99], [-14.59, 4.95, 10.36], [-0.0, 2.41, 10.41], [-0.0, 1.26, 10.82], [-14.59, 4.58, 12.54], [0.0, 0.91, 12.99], [-14.59, 3.44, 12.99], [-14.59, 2.3, 13.45], [-12.97, 0.56, 15.15], [-14.59, 1.95, 15.6], [-12.97, 4.48, 15.6], [-16.21, 3.34, 16.05], [-14.59, 1.59, 17.76], [0.0, 2.99, 18.21], [-14.59, 0.46, 18.21], [-14.59, 4.38, 18.66], [-12.97, 2.62, 20.35], [-14.59, 3.99, 20.79], [-16.18, 1.47, 20.77], [-16.15, 0.33, 21.19], [-14.61, 3.64, 22.96], [-16.2, 5.06, 23.39], [-14.61, 2.54, 23.46], [-14.61, 1.41, 23.94], [-13.74, 4.7, 42.98], [-0.23, 4.92, 42.98], [-15.19, 3.65, 42.25], [-1.68, 0.91, 42.25], [-0.45, 2.39, 42.35], [-13.96, 2.17, 42.35], [-1.62, 0.39, 40.43], [-15.13, 4.18, 40.43], [-15.95, 1.99, 39.07], [-2.44, 2.58, 39.06], [-1.24, 1.02, 38.68], [-14.76, 3.55, 38.68], [-13.86, 0.12, 37.92], [-0.34, 4.46, 37.91], [-1.39, 1.92, 36.78], [-14.91, 2.65, 36.78], [-14.0, 1.01, 36.01], [-0.47, 3.54, 36.01], [-15.49, 0.04, 35.62], [-1.98, 4.54, 35.63], [-0.07, 2.87, 34.27], [-13.62, 1.71, 34.27], [-14.42, 4.54, 32.91], [-0.91, 0.04, 32.91], [-15.91, 3.56, 32.53], [-2.41, 1.04, 32.53], [-1.49, 2.65, 31.76], [-15.0, 1.93, 31.76], [-16.05, 4.47, 30.58], [-2.55, 0.11, 30.6], [-1.64, 3.54, 29.88], [-15.14, 1.01, 29.77], [-13.95, 2.58, 29.46], [-0.43, 2.01, 29.45], [-14.79, 0.43, 28.0], [-1.31, 4.22, 28.09], [-2.41, 2.12, 26.26], [-15.97, 2.37, 26.31], [-14.65, 1.03, 26.14], [-1.24, 3.66, 26.32], [-16.15, 4.83, 25.47], [-13.29, 4.69, 25.47], [-8.34, 4.7, 42.98], [-11.04, 4.92, 42.98], [-9.79, 3.65, 42.25], [-12.49, 0.91, 42.25], [-11.26, 2.39, 42.35], [-8.55, 2.17, 42.35], [-12.43, 0.39, 40.43], [-9.73, 4.18, 40.43], [-10.55, 1.99, 39.07], [-13.25, 2.58, 39.06], [-12.05, 1.02, 38.68], [-9.35, 3.55, 38.68], [-8.45, 0.12, 37.92], [-11.15, 4.46, 37.91], [-12.19, 1.92, 36.78], [-9.5, 2.65, 36.78], [-8.59, 1.01, 36.01], [-11.28, 3.54, 36.01], [-10.09, 0.04, 35.62], [-12.79, 4.54, 35.63], [-10.88, 2.87, 34.27], [-8.21, 1.71, 34.27], [-9.01, 4.54, 32.91], [-11.72, 0.04, 32.91], [-10.51, 3.56, 32.53], [-13.22, 1.04, 32.53], [-12.3, 2.65, 31.76], [-9.59, 1.93, 31.76], [-10.65, 4.46, 30.61], [-13.36, 0.12, 30.59], [-12.45, 3.55, 29.88], [-9.76, 1.02, 29.83], [-8.56, 2.59, 29.48], [-11.26, 2.01, 29.47], [-9.41, 0.39, 28.1], [-12.03, 4.24, 28.12], [-13.16, 2.2, 26.35], [-10.44, 2.38, 26.29], [-9.14, 0.98, 26.29], [-11.88, 3.68, 26.35], [-10.58, 4.86, 25.52], [-8.05, 4.47, 25.8], [-2.93, 4.7, 42.98], [-5.64, 4.92, 42.98], [-4.38, 3.65, 42.25], [-7.08, 0.91, 42.25], [-5.85, 2.39, 42.35], [-3.15, 2.17, 42.35], [-7.02, 0.39, 40.43], [-4.32, 4.18, 40.43], [-5.14, 1.99, 39.07], [-7.84, 2.58, 39.06], [-6.65, 1.02, 38.68], [-3.95, 3.55, 38.68], [-3.05, 0.12, 37.92], [-5.74, 4.46, 37.91], [-6.79, 1.92, 36.78], [-4.1, 2.65, 36.78], [-3.19, 1.01, 36.01], [-5.88, 3.54, 36.01], [-4.68, 0.04, 35.62], [-7.38, 4.54, 35.63], [-5.47, 2.87, 34.27], [-2.81, 1.71, 34.27], [-3.61, 4.54, 32.91], [-6.31, 0.04, 32.91], [-5.1, 3.56, 32.53], [-7.81, 1.04, 32.53], [-6.9, 2.65, 31.76], [-4.19, 1.93, 31.76], [-5.24, 4.48, 30.64], [-7.97, 0.14, 30.65], [-7.08, 3.55, 29.97], [-4.35, 1.01, 29.8], [-3.13, 2.56, 29.47], [-5.84, 2.04, 29.47], [-4.01, 0.4, 28.03], [-6.64, 4.43, 28.33], [-7.62, 2.04, 26.74], [-5.03, 2.52, 26.57], [-3.96, 1.0, 26.19], [-6.58, 3.65, 26.67], [-5.55, 4.92, 25.61], [-2.73, 4.65, 25.47]], "relaxed_positions_A": [[-11.35, 2.48, 7.42], [-9.73, 3.78, 7.86], [-11.35, 1.31, 7.75], [-11.35, 0.13, 8.12], [-9.73, 3.56, 9.99], [-11.35, 4.95, 10.36], [-12.97, 2.41, 10.41], [-12.97, 1.26, 10.82], [-11.35, 4.58, 12.54], [-12.97, 0.91, 12.99], [-11.35, 3.44, 12.99], [-11.35, 2.3, 13.45], [-9.73, 0.56, 15.15], [-11.35, 1.95, 15.6], [-9.73, 4.48, 15.6], [-12.97, 3.34, 16.05], [-11.35, 1.59, 17.76], [-12.97, 2.99, 18.21], [-11.35, 0.46, 18.21], [-11.35, 4.38, 18.66], [-9.73, 2.64, 20.4], [-11.37, 4.05, 20.81], [-13.0, 1.49, 20.78], [-13.04, 0.35, 21.21], [-11.44, 3.77, 22.94], [-13.02, 0.03, 23.41], [-11.46, 2.57, 23.24], [-11.49, 1.41, 23.53], [-8.11, 2.48, 7.42], [-6.49, 3.78, 7.86], [-8.11, 1.31, 7.75], [-8.11, 0.13, 8.12], [-6.49, 3.56, 9.99], [-8.11, 4.95, 10.36], [-9.73, 2.41, 10.41], [-9.73, 1.26, 10.82], [-8.11, 4.58, 12.54], [-9.73, 0.91, 12.99], [-8.11, 3.44, 12.99], [-8.11, 2.3, 13.45], [-6.49, 0.56, 15.15], [-8.11, 1.95, 15.6], [-6.49, 4.48, 15.6], [-9.73, 3.34, 16.05], [-8.11, 1.59, 17.76], [-9.73, 2.99, 18.21], [-8.11, 0.46, 18.21], [-8.11, 4.38, 18.66], [-6.48, 2.65, 20.43], [-8.11, 4.04, 20.88], [-9.71, 1.5, 20.83], [-9.69, 0.35, 21.27], [-8.12, 3.63, 23.1], [-9.92, 5.07, 23.43], [-8.28, 2.54, 23.62], [-8.4, 1.42, 24.14], [-4.87, 2.48, 7.42], [-3.24, 3.78, 7.86], [-4.86, 1.31, 7.75], [-4.86, 0.13, 8.12], [-3.24, 3.56, 9.99], [-4.87, 4.95, 10.36], [-6.49, 2.41, 10.41], [-6.49, 1.26, 10.82], [-4.86, 4.58, 12.54], [-6.49, 0.91, 12.99], [-4.86, 3.44, 12.99], [-4.86, 2.3, 13.45], [-3.24, 0.56, 15.15], [-4.86, 1.95, 15.6], [-3.24, 4.48, 15.6], [-6.49, 3.34, 16.05], [-4.86, 1.59, 17.76], [-6.49, 2.99, 18.21], [-4.86, 0.46, 18.21], [-4.86, 4.38, 18.66], [-3.25, 2.64, 20.39], [-4.86, 4.05, 20.86], [-6.49, 1.54, 20.96], [-6.49, 0.43, 21.48], [-4.83, 3.71, 23.07], [-6.45, 0.05, 23.68], [-4.63, 2.61, 23.56], [-4.45, 1.49, 24.03], [-1.62, 2.48, 7.42], [-0.0, 3.78, 7.86], [-1.62, 1.31, 7.75], [-1.62, 0.13, 8.12], [-0.0, 3.56, 9.99], [-1.62, 4.95, 10.36], [-3.24, 2.41, 10.41], [-3.24, 1.26, 10.82], [-1.62, 4.58, 12.54], [-3.24, 0.91, 12.99], [-1.62, 3.44, 12.99], [-1.62, 2.3, 13.45], [0.0, 0.56, 15.15], [-1.62, 1.95, 15.6], [0.0, 4.48, 15.6], [-3.24, 3.34, 16.05], [-1.62, 1.59, 17.76], [-3.24, 2.99, 18.21], [-1.62, 0.46, 18.21], [-1.62, 4.38, 18.66], [-0.0, 2.63, 20.35], [-1.6, 4.04, 20.8], [-3.25, 1.49, 20.81], [-3.26, 0.35, 21.23], [-1.54, 3.74, 22.93], [-3.06, 5.06, 23.38], [-1.52, 2.54, 23.23], [-1.5, 1.38, 23.54], [-14.59, 2.48, 7.42], [-12.97, 3.78, 7.86], [-14.59, 1.31, 7.75], [-14.59, 0.13, 8.12], [-12.97, 3.56, 9.99], [-14.59, 4.95, 10.36], [-0.0, 2.41, 10.41], [-0.0, 1.26, 10.82], [-14.59, 4.58, 12.54], [0.0, 0.91, 12.99], [-14.59, 3.44, 12.99], [-14.59, 2.3, 13.45], [-12.97, 0.56, 15.15], [-14.59, 1.95, 15.6], [-12.97, 4.48, 15.6], [-16.21, 3.34, 16.05], [-14.59, 1.59, 17.76], [0.0, 2.99, 18.21], [-14.59, 0.46, 18.21], [-14.59, 4.38, 18.66], [-12.97, 2.63, 20.36], [-14.59, 4.01, 20.78], [-16.18, 1.48, 20.78], [-16.15, 0.34, 21.2], [-14.61, 3.65, 22.97], [-16.2, 5.08, 23.39], [-14.61, 2.55, 23.47], [-14.62, 1.42, 23.96], [-13.75, 4.7, 42.98], [-0.24, 4.92, 42.98], [-15.2, 3.65, 42.25], [-1.69, 0.91, 42.25], [-0.46, 2.39, 42.35], [-13.97, 2.17, 42.35], [-1.63, 0.39, 40.43], [-15.14, 4.18, 40.44], [-15.96, 1.99, 39.07], [-2.45, 2.58, 39.06], [-1.25, 1.02, 38.68], [-14.77, 3.55, 38.68], [-13.87, 0.12, 37.92], [-0.35, 4.46, 37.92], [-1.4, 1.92, 36.78], [-14.92, 2.65, 36.78], [-14.01, 1.01, 36.01], [-0.48, 3.54, 36.01], [-15.5, 0.04, 35.63], [-1.99, 4.54, 35.63], [-0.08, 2.87, 34.27], [-13.63, 1.71, 34.27], [-14.43, 4.54, 32.92], [-0.92, 0.04, 32.91], [-15.92, 3.56, 32.53], [-2.42, 1.04, 32.53], [-1.5, 2.65, 31.77], [-15.01, 1.93, 31.76], [-16.05, 4.46, 30.59], [-2.55, 0.11, 30.6], [-1.63, 3.54, 29.87], [-15.13, 1.0, 29.77], [-13.94, 2.58, 29.46], [-0.42, 2.01, 29.46], [-14.79, 0.41, 28.01], [-1.31, 4.22, 28.08], [-2.43, 2.13, 26.28], [-15.99, 2.36, 26.33], [-14.66, 1.02, 26.14], [-1.24, 3.65, 26.31], [-16.15, 4.82, 25.48], [-13.3, 4.7, 25.48], [-8.35, 4.7, 42.98], [-11.05, 4.92, 42.98], [-9.8, 3.65, 42.25], [-12.5, 0.91, 42.25], [-11.27, 2.39, 42.35], [-8.56, 2.17, 42.35], [-12.44, 0.39, 40.43], [-9.74, 4.18, 40.44], [-10.56, 1.99, 39.07], [-13.26, 2.58, 39.06], [-12.06, 1.02, 38.68], [-9.36, 3.55, 38.68], [-8.46, 0.12, 37.92], [-11.16, 4.46, 37.92], [-12.2, 1.92, 36.78], [-9.51, 2.65, 36.78], [-8.6, 1.01, 36.01], [-11.29, 3.54, 36.01], [-10.1, 0.04, 35.63], [-12.8, 4.54, 35.63], [-10.88, 2.87, 34.27], [-8.22, 1.71, 34.27], [-9.02, 4.54, 32.92], [-11.73, 0.04, 32.91], [-10.52, 3.56, 32.53], [-13.23, 1.04, 32.53], [-12.31, 2.65, 31.77], [-9.6, 1.93, 31.76], [-10.65, 4.45, 30.62], [-13.36, 0.12, 30.6], [-12.44, 3.55, 29.87], [-9.75, 1.01, 29.83], [-8.55, 2.59, 29.49], [-11.25, 2.01, 29.47], [-9.41, 0.38, 28.11], [-12.03, 4.24, 28.12], [-13.18, 2.2, 26.37], [-10.45, 2.37, 26.32], [-9.14, 0.98, 26.28], [-11.88, 3.67, 26.35], [-10.59, 4.86, 25.53], [-8.06, 4.47, 25.81], [-2.94, 4.7, 42.98], [-5.65, 4.92, 42.98], [-4.39, 3.65, 42.25], [-7.09, 0.91, 42.25], [-5.86, 2.39, 42.35], [-3.16, 2.17, 42.35], [-7.03, 0.39, 40.43], [-4.33, 4.18, 40.44], [-5.15, 1.99, 39.07], [-7.85, 2.58, 39.06], [-6.66, 1.02, 38.68], [-3.96, 3.55, 38.68], [-3.06, 0.12, 37.92], [-5.75, 4.46, 37.92], [-6.8, 1.92, 36.78], [-4.11, 2.65, 36.78], [-3.2, 1.01, 36.01], [-5.89, 3.54, 36.01], [-4.69, 0.04, 35.63], [-7.39, 4.54, 35.63], [-5.48, 2.87, 34.27], [-2.82, 1.71, 34.27], [-3.62, 4.54, 32.92], [-6.32, 0.04, 32.91], [-5.11, 3.56, 32.53], [-7.82, 1.04, 32.53], [-6.91, 2.65, 31.77], [-4.2, 1.93, 31.76], [-5.24, 4.47, 30.65], [-7.97, 0.14, 30.65], [-7.07, 3.55, 29.96], [-4.34, 1.0, 29.8], [-3.12, 2.56, 29.47], [-5.83, 2.05, 29.47], [-4.02, 0.39, 28.04], [-6.64, 4.45, 28.34], [-7.65, 2.05, 26.76], [-5.06, 2.5, 26.57], [-3.97, 1.01, 26.19], [-6.58, 3.65, 26.67], [-5.56, 4.92, 25.61], [-2.74, 4.65, 25.48]], "largest_force_eV_per_A": 0.202}, "run_times": ["structure search with the learned potential PET-MAD and D3 (266 atoms): 832 s on 16 vCPUs (AMD EPYC).", "r²SCAN+rVV10 potentials and edges of a bulk crystal in our DFT code, 2 runs (4 to 14 atoms): 4 to 9 s each on 16 vCPUs (AMD EPYC, Intel Xeon).", "HSE06 band edges of a bulk crystal in our DFT code, 2 runs (4 to 14 atoms): 6 to 10 s each on 16 vCPUs (AMD EPYC).", "r²SCAN+rVV10 relaxation of a slab in our DFT code, 3 runs (126 to 266 atoms): 77 to 1,139 s each on 16 vCPUs (AMD EPYC).", "r²SCAN+rVV10 single point of a slab in our DFT code, 3 runs (126 to 266 atoms): 56 to 196 s each on 16 vCPUs (AMD EPYC)."]}